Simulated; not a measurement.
{"formula": "V5Ni4P4", "space_group": "I4/m", "property": "plasma frequency and Fermi velocity", "method": {"name": "r²SCAN", "program": "The DFT code and BoltzTraP2 26.3.1", "known_error": "In our tests on 28 metals, its plasma frequencies missed the measured ones by 13% in the median and were mostly too high, most of all in the magnets Fe and FeSn, at 1.7 and 2.6 times the measured."}, "notes": ["BoltzTraP2 interpolated the bands from 527 irreducible k-points. The sums over the Fermi surface are at 300 K, without spin–orbit coupling. The plasma frequency is Drude's, unscreened. All electrons are taken to have one mean free path λ, which isn't calculated. Correlations that make electrons heavier are left out."], "structure": {"cell": {"a": 9.447, "c": 3.388}, "sites": [["V", "2a", 0, 0, 0], ["V", "8h", 0.3092, 0.3753, 0], ["Ni", "8h", 0.1107, 0.5885, 0], ["P", "8h", 0.0606, 0.2498, 0]], "relaxed_in": "r²SCAN", "starting_structure": "a guess, made by putting other elements into another crystal's structure, and relaxing or resizing it with learned potentials"}, "values": {"plasma_frequency_eV": 2.31, "rms_fermi_velocity_1e5_m_per_s": 2.01, "resistivity_times_mean_free_path_1e-16_ohm_m2": 19.4, "lowest_plasma_frequency_eV": 2.3, "highest_plasma_frequency_eV": 2.34, "resistivity_times_mean_free_path_along_best_axis_1e-16_ohm_m2": 18.6, "resistivity_times_mean_free_path_along_worst_axis_1e-16_ohm_m2": 19.8}, "ground_state": {"method": "r²SCAN", "program": "dft", "energy_above_hull_meV_per_atom": 0, "magnetic_order": "none"}, "notes_on_the_results": {"notes": ["The plasma frequency is 2.30 eV in the ab plane and 2.34 along c, with a root mean square of 2.31. On their own k-mesh, these sums have 0.59 states per eV and atom at the Fermi level.", "The resistivity times λ is 19.8 × 10⁻¹⁶ Ω m² in the ab plane and 18.6 along c, with a harmonic mean of 19.4."]}, "run_times": {"this_property": ["r²SCAN single point with band energies, 5 runs (13 atoms, 324 k-points): from 9 s (bands at 96 k-points) to 21 s (bands at 320 k-points) on 16 vCPUs (AMD EPYC), summing to 76 s.", "BoltzTraP2, band interpolation and Boltzmann transport, 3 runs (13 atoms, 8 bands): from 3 s (96 irreducible k-points) to 4 s (527 irreducible k-points) on 4 vCPUs (Intel Xeon), summing to 10 s.", "Together these used 21 vCPU-minutes."]}}